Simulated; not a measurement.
{"formula": "Zr12Al3Sb", "space_group": "Pmmm", "property": "plasma frequency and Fermi velocity", "method": {"name": "r²SCAN", "program": "The DFT code and BoltzTraP2 26.3.1", "known_error": "In our tests on 28 metals, its plasma frequencies missed the measured ones by 13% in the median and were mostly too high, most of all in the magnets Fe and FeSn, at 1.7 and 2.6 times the measured."}, "notes": ["BoltzTraP2 interpolated the bands from 1872 irreducible k-points. The sums over the Fermi surface are at 300 K, without spin–orbit coupling. The plasma frequency is Drude's, unscreened. All electrons are taken to have one mean free path λ, which isn't calculated. Correlations that make electrons heavier are left out.", "These are the figures of the magnetic order that is given, and can change much with that order."], "caution": "The crystal's structure or ground state is in some doubt; see the notes after the results.", "values": {"plasma_frequency_eV": 3.07, "rms_fermi_velocity_1e5_m_per_s": 2.91, "resistivity_times_mean_free_path_1e-16_ohm_m2": 16.2, "lowest_plasma_frequency_eV": 2.76, "highest_plasma_frequency_eV": 3.26, "resistivity_times_mean_free_path_along_best_axis_1e-16_ohm_m2": 14.7, "resistivity_times_mean_free_path_along_worst_axis_1e-16_ohm_m2": 19.7, "spin_polarisation_of_current_percent": 18}, "structure": {"cell": {"a": 5.562, "b": 5.557, "c": 11.141}, "sites": [["Zr", "2m", 0, 0.2502, 0], ["Zr", "2n", 0, 0.2445, 0.5], ["Zr", "2s", 0.5, 0, 0.1238], ["Zr", "2s", 0.5, 0, 0.371], ["Zr", "4x", 0.2478, 0.5, 0.2472], ["Al", "1f", 0.5, 0.5, 0], ["Al", "2q", 0, 0, 0.2523], ["Sb", "1h", 0.5, 0.5, 0.5]], "relaxed_in": "r²SCAN", "starting_structure": "a guess, made by putting other elements into a known structure and scaling its cell"}, "ground_state": {"method": "r²SCAN", "program": "dft", "energy_above_hull_meV_per_atom": 70, "magnetic_order": "ferromagnetic", "kind_of_order_is_decided_in_this_method": false}, "notes_on_the_results": {"notes": ["The plasma frequency is 3.26 eV along b, 3.17 along a and 2.76 along c, with a root mean square of 3.07.", "The resistivity times λ is 14.7 × 10⁻¹⁶ Ω m² along b, 15.1 along a and 19.7 along c, with a harmonic mean of 16.2.", "The mean plasma frequency is 2.36 eV for the majority spin and 1.97 eV for the minority spin, which add in squares. In these sums the two spins have 0.55 and 0.37 states per eV and atom, with root-mean-square velocities of 2.89 and 2.93 × 10⁵ m/s. With one relaxation time, the current's spin polarisation is 18%, in favour of the majority spin.", "The remaining notes are on the crystal's structure and ground state.", "The magnetic order is undecided, since the lowest states are too close to rank with confidence. DFT often gives a metal weak moments that the real one lacks, so this one's may not be real."]}, "run_times": {"this_property": ["r²SCAN single point with band energies, 13 runs (16 atoms, 294 k-points, spin-polarised): from 32 s (bands at 50 k-points) to 74 s (bands at 468 k-points) on 16 vCPUs (AMD EPYC), summing to 13 min.", "BoltzTraP2, band interpolation and Boltzmann transport, 5 runs (16 atoms): from 4 s (28 bands, 50 irreducible k-points) to 25 s (31 bands, 1,872 irreducible k-points) on 4 vCPUs (AMD EPYC), summing to 48 s.", "Together these used 3.6 vCPU-hours."]}}